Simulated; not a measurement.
{"formula": "Ba8P5At", "space_group": "I-4", "property": "Bader charges", "method": {"name": "r²SCAN+rVV10, with Bader's analysis of the density", "program": "our DFT code", "known_error": "In our tests on over 100 crystals, our DFT code's and VASP's mean charges of an element differed by 0.01 e in the median, and by about 0.3 e at most, in perchlorates, where our DFT code's match a calculation with all the electrons."}, "notes": ["A Bader charge is not an oxidation state: in a salt it's usually smaller, and in an alloy it also counts how the atoms share the space.", "Our own script averages the atoms' charges, and gives any maximum of the density on a bond between two like atoms of a non-metal or metalloid to those atoms.", "The values leave out spin–orbit coupling.", "The remaining notes are on the crystal's structure and ground state.", "Nearly all the compounds of At from which the hull is built are copies of like elements' compounds, so a missing competing phase is likelier than usual.", "Spin–orbit coupling, left out unless a result names it, is strong in At. In our r²SCAN tests it raised four astatides' formation energies by 0.2 eV per At atom, lowered KAtF₄'s by as much, and narrowed the astatides' gaps by up to 0.9 eV.", "The gap in r²SCAN+rVV10 is typically 20 to 30% too narrow, by our tests."], "structure": {"cell": {"a": 9.927, "c": 9.82}, "sites": [["Ba", "8g", 0.0635, 0.3056, 0.9314], ["Ba", "8g", 0.0836, 0.1598, 0.3129], ["P", "2a", 0, 0, 0], ["P", "8g", 0.1346, 0.2437, 0.6238], ["At", "2c", 0, 0.5, 0.25]], "relaxed_in": "r²SCAN+rVV10", "starting_structure": "a guess, made by putting other elements into another crystal's structure, with its cell estimated from like compounds, by learned potentials and a fit to DFT's volumes"}, "values": {"mean_charges_e": {"Ba": 1.28, "P": -1.88, "At": -0.8}, "mean_basin_volumes_Å3": {"Ba": 28.8, "P": 41.1, "At": 48.0}}, "ground_state": {"method": "r²SCAN+rVV10", "program": "our DFT code", "energy_above_hull_meV_per_atom": 0, "magnetic_order": "none"}, "run_times": {"this_property": ["Our DFT code, r²SCAN+rVV10 single point with Bader charges (14 atoms, 96 k-points): 11 s on 16 vCPUs (AMD EPYC)."]}}